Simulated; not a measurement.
{"material": "Cmcm Gd₃NbO₇(010) on Pmc2₁ AlGaN₂(100) [wurtzite (11-20)]", "family": "junctions of semiconductors and insulators", "design": {"substrate": "AlGaN2", "film": "Gd3NbO7", "fit": 1}, "method": "One abrupt interface between two stoichiometric slabs in vacuum, at 0 K, with the film strained to the substrate. Indices are on the axes of each space group's standard setting. Each crystal was relaxed beforehand in r²SCAN+rVV10 in VASP. The learned potential PET-MAD ranked its faces and endings, and with D3 chose the arrangement, and but for magnetic metals and some other magnets set the film's thinning and inner displacements and each slab's far face, which DFT holds as they are. r²SCAN+rVV10 in our DFT code (PAW, 480 eV, dipole correction) relaxed up to 6 Å on each side of the interface, and the same atoms of each slab alone, for up to three pairs of endings. The values are those of the pair with the highest work of separation less the cost of its two cuts, which is the potential's less what the bare slabs gain in DFT. Band edges are those of the unstrained bulk crystals in HSE06, plus any spin–orbit shift from r²SCAN in VASP, lined up by the atoms' potentials in each slab's middle, and followed to the interface along any field there.", "check_against_measurements": {"summary": "The valence offsets were compared with published measurements on 103 pairs, whatever face was measured, and the conduction offsets on 40, many of them derived from measured gaps. They were 0.91 and 0.93 eV off (root mean square). Half of the valence offsets were within 0.38 eV, but 19 missed by over 1 eV, and the worst by 3.9 eV. Sorted afterwards, those with a face that is said to be made neutral by a partly filled plane, or with a warning of a field, did no better than predicting no change, and those with a gap of over 6 eV were about 1.2 eV off. The work and the dipole are unchecked. About a fifth of the library was added after this comparison: most of its magnets, ordered alloys and semimetals, every crystal of over 24 atoms, and those with Pr, Nd or a noble gas.", "properties": {"valence offset": {"bar": "missed, with a mean error in a change of 0.92 eV, against a bar of 0.35 and 1.76 for predicting no change", "least_change_taken_as_resolved": "0.95 eV"}, "conduction offset": {"bar": "missed, with a mean error in a change of 0.70 eV, against a bar of 0.35 and 1.42 for predicting no change", "least_change_taken_as_resolved": "0.95 eV"}}}, "known_limit": "Where our DFT code holds a lanthanide's 4f shell in the core, it uses pslibrary's PAW files with an added f projector. That projector was set by agreement with VASP, so a repeat in VASP isn't wholly independent.", "warnings": ["Under this face, AlGaN₂'s ordered cell has planes with unlike shares of Ga and Al, where a random alloy's are alike. So its bare levels and the values belong to this ordering and ending, and needn't be the alloy's.", "The 4f electrons of Gd are held in the core, as for a trivalent atom, by pslibrary's PAW files with an added f projector that was set by agreement with VASP.", "AlGaN₂ is a small ordered cell, which stands for a crystal whose mixed atoms are usually disordered. Its gap and band edges may differ from a random one's by a few tenths of an eV.", "Nothing tests how far the two crystals would react in time, or whether this interface could be grown. Other faces, endings or oxygen contents can give very different values."], "caution": "Some of these results are doubtful; see the notes after them.", "substrate": {"formula": "AlGaN2", "space_group": "Pmc2_1", "lattice_lengths_A": [3.141, 5.435, 5.088], "face": "(100)", "cells_in_the_ending": 1, "outer_planes_before_relaxing": "Al₂N₂, Ga₂N₂ at 1.6 Å", "on_the_relaxed_bare_face": "each element's outermost atom lies at a depth of 0.0 Å for N, 0.2 Å for Al and 1.5 Å for Ga", "hse06_gap_eV": 4.39, "r2scan_rvv10_gap_without_spin_orbit_coupling_eV": 3.55, "spin_orbit_coupling_included": true, "bare_ionisation_energy_eV": 6.69, "bare_electron_affinity_eV": 2.3}, "film": {"formula": "Gd3NbO7", "space_group": "Cmcm", "lattice_lengths_A": [7.429, 10.543, 7.512], "face": "(010)", "cells_in_the_ending": 1, "outer_planes_before_relaxing": "O, Gd₂ at 1.4 Å, O₅ at 2.5 Å (the cut goes through a plane of O₆, and leaves it partly filled, with O)", "on_the_relaxed_bare_face": "each element's outermost atom lies at a depth of 0.0 Å for O, 1.3 Å for Gd and 3.6 Å for Nb", "note": "The lattice lengths are the unstrained crystal's, and the bare levels the strained film's.", "hse06_gap_eV": 4.26, "r2scan_rvv10_gap_without_spin_orbit_coupling_eV": 3.24, "spin_orbit_coupling_included": true, "bare_ionisation_energy_eV": 6.85, "bare_electron_affinity_eV": 2.59}, "fit": "1 cell of Gd₃NbO₇(010) on 2 of AlGaN₂(100), with [001] along [01-1], in 55.3 Å² and 184 atoms; the film is strained by +2.9% and −3.7% in the plane and +0.5% along its normal", "values": {"valence_offset_eV": 0.12, "conduction_offset_eV": -0.01, "work_of_separation_J_per_m2": 1.5, "shortest_distance_across_A": 1.73, "interface_dipole_eV": 0.28, "alignment": "between types I and II, as the two conduction edges are nearly level"}, "standard_errors": {}, "definitions": {"valence_offset_eV": "The film's valence edge less the substrate's.", "conduction_offset_eV": "The film's conduction edge less the substrate's.", "work_of_separation_J_per_m2": "The energy to part the interface into two relaxed slabs, with the film still strained.", "shortest_distance_across_A": "The shortest distance between an atom of the substrate and one of the film.", "interface_dipole_eV": "How far joining raises the film's levels against the substrate's, from where a common vacuum level puts them."}, "search": ["the learned potential PET-MAD, with D3's dispersion, relaxed 32 placings of 2 pairs of endings, and has a work of separation of 1.57 J/m² for this one", "AlGaN₂ ends, before relaxing and in one cell of its face, in Al₂N₂, Ga₂N₂ at 1.6 Å", "Gd₃NbO₇ ends, before relaxing and in one cell of its face, in O, Gd₂ at 1.4 Å, O₅ at 2.5 Å (the cut goes through a plane of O₆, and leaves it partly filled, with O)", "AlGaN₂'s indices are on its ordered cell's axes, and its (100) is the (11-20) face of its parent wurtzite", "the potential has no spin, and was given Y in place of Gd"], "other_endings": ["in the same DFT with AlGaN₂ ending in Ga₂N₂, Al₂N₂ at 1.6 Å, which ranks 0.19 J/m² behind: valence offset +0.29 eV, conduction offset +0.16 eV, dipole +0.16 eV and work of separation 1.31 J/m², with a bare ionisation energy of 6.97 eV for AlGaN₂ and O–Ga nearest across (its joined cell's furthest atom, of O, moved 0.92 Å)"], "bonding": "shortest distance across 1.73 Å (O–Al, the film's atom first); contacts within 1.17 times their covalent radii and 0.7 Å of both atoms' shortest: O–Al 1.8 per nm² at 1.73 Å, Gd–N 3.6 per nm² at 2.48–2.54 Å", "structure": {"cell_A": [[5.088, 5.435, 0.0], [-5.088, 5.435, 0.0], [0.0, 0.0, 56.0]], "symbols": "Ga Ga N N Al Al N N Ga Ga N N Al Al N N Ga Ga N N Al Al N N Ga Ga N N Al Al N N Ga Ga N N Al Al N N Ga Ga N N Al Al N N Ga Ga N N Al Al N N Ga Ga N N Al Al N N Ga Ga N N Al Al N N Ga Ga N N Al Al N N Ga Ga N N Al Al N N Ga Ga N N Al Al N N O Gd Gd O O O O O O Gd Gd Nb Nb O O O O O O O Gd Gd Gd Gd O O O O O O O Gd Gd Nb Nb O O O O O O O Gd Gd Gd Gd O O O O O O O Gd Gd Nb Nb O O O O O O O Gd Gd Gd Gd O O O O O O O Gd Gd Nb Nb O O O O O O Gd Gd O", "substrate_atoms": 96, "positions_from_the_learned_potential_A": [[-0.12, 10.13, 7.62], [-2.66, 6.17, 7.62], [3.16, 4.48, 7.44], [0.62, 0.95, 7.44], [2.54, 3.6, 8.94], [0.0, 7.27, 8.94], [0.66, 3.59, 8.97], [-1.88, 7.28, 8.97], [-0.0, 9.96, 10.57], [-2.55, 6.34, 10.57], [3.12, 4.48, 10.54], [0.58, 0.95, 10.55], [2.54, 3.62, 12.12], [-0.0, 7.25, 12.12], [0.65, 3.58, 12.12], [-1.89, 7.29, 12.12], [-0.0, 9.95, 13.69], [-2.55, 6.35, 13.69], [3.12, 4.49, 13.69], [0.58, 0.94, 13.69], [2.54, 3.62, 15.26], [-0.0, 7.25, 15.26], [0.66, 3.58, 15.26], [-1.89, 7.29, 15.26], [-0.0, 9.95, 16.83], [-2.55, 6.35, 16.83], [3.12, 4.49, 16.83], [0.58, 0.94, 16.83], [2.54, 3.62, 18.4], [-0.0, 7.25, 18.4], [0.66, 3.58, 18.4], [-1.89, 7.29, 18.4], [-0.0, 9.96, 19.97], [-2.54, 6.35, 19.97], [3.13, 4.5, 19.96], [0.58, 0.94, 19.97], [2.55, 3.62, 21.53], [0.0, 7.26, 21.49], [0.65, 3.59, 21.53], [-1.89, 7.28, 21.54], [-0.03, 9.98, 23.16], [-2.55, 6.38, 23.17], [3.13, 4.5, 23.08], [0.57, 0.94, 23.14], [2.5, 3.61, 24.69], [-0.15, 7.41, 24.35], [0.67, 3.63, 24.67], [-1.88, 7.33, 24.65], [-0.12, 4.7, 7.62], [2.42, 6.17, 7.62], [-1.93, 4.48, 7.44], [0.62, 6.38, 7.44], [-2.54, 3.6, 8.94], [0.0, 1.84, 8.94], [0.66, 9.02, 8.97], [3.2, 7.28, 8.97], [-0.0, 4.53, 10.57], [2.54, 6.34, 10.57], [-1.97, 4.48, 10.54], [0.58, 6.39, 10.55], [-2.55, 3.62, 12.12], [-0.0, 1.82, 12.12], [0.65, 9.02, 12.12], [3.19, 7.29, 12.12], [-0.0, 4.52, 13.69], [2.54, 6.35, 13.69], [-1.96, 4.49, 13.69], [0.58, 6.38, 13.69], [-2.54, 3.62, 15.26], [-0.0, 1.82, 15.26], [0.66, 9.02, 15.26], [3.2, 7.29, 15.26], [-0.0, 4.52, 16.83], [2.54, 6.35, 16.83], [-1.96, 4.49, 16.83], [0.58, 6.38, 16.83], [-2.54, 3.62, 18.4], [-0.0, 1.82, 18.4], [0.66, 9.02, 18.4], [3.2, 7.29, 18.4], [0.01, 4.52, 19.96], [2.55, 6.35, 19.97], [-1.96, 4.5, 19.96], [0.6, 6.38, 19.96], [-2.54, 3.63, 21.51], [0.01, 1.82, 21.52], [0.65, 9.03, 21.57], [3.2, 7.29, 21.56], [0.03, 4.53, 23.14], [2.57, 6.32, 23.15], [-1.95, 4.52, 23.09], [0.62, 6.37, 23.06], [-2.61, 3.47, 24.42], [-0.07, 2.04, 24.48], [0.71, 8.99, 24.73], [3.22, 7.3, 24.76], [-1.22, 5.09, 48.56], [-2.37, 6.22, 47.27], [-0.07, 3.96, 47.27], [1.32, 2.37, 46.55], [-0.9, 7.6, 46.3], [-3.78, 4.82, 46.2], [1.34, 5.36, 46.19], [-1.53, 2.59, 46.3], [-1.22, 5.09, 45.68], [-0.09, 1.32, 45.02], [2.73, 3.43, 45.02], [-2.61, 3.76, 45.11], [0.17, 6.42, 45.1], [1.33, 7.81, 44.34], [0.68, 5.34, 43.59], [-1.32, 2.72, 43.72], [-1.12, 7.46, 43.72], [-3.12, 4.84, 43.59], [3.87, 5.09, 43.92], [1.32, 2.37, 43.67], [2.49, 6.54, 42.61], [0.16, 9.08, 42.61], [0.08, 3.64, 42.25], [-2.52, 6.55, 42.25], [1.32, 7.81, 41.24], [-1.22, 5.09, 41.17], [1.79, 4.97, 41.11], [-1.13, 1.93, 41.09], [-1.32, 8.26, 41.1], [-4.24, 5.22, 41.11], [1.32, 2.37, 40.51], [-2.5, 3.74, 39.8], [0.05, 6.45, 39.8], [0.05, 1.02, 39.8], [2.59, 3.73, 39.8], [3.87, 5.09, 39.08], [-1.69, 7.93, 38.48], [-3.86, 5.53, 38.5], [1.42, 4.65, 38.5], [-0.75, 2.25, 38.48], [1.32, 7.81, 38.43], [-1.22, 5.09, 38.35], [-0.04, 9.26, 37.34], [2.69, 6.35, 37.34], [-2.4, 6.35, 36.96], [-0.04, 3.83, 36.96], [3.86, 5.09, 35.95], [1.32, 2.37, 35.87], [-0.75, 7.68, 35.82], [-3.67, 4.65, 35.8], [1.22, 5.54, 35.8], [-1.69, 2.5, 35.82], [-1.22, 5.09, 35.22], [0.05, 1.02, 34.5], [2.59, 3.73, 34.5], [-2.49, 3.73, 34.5], [0.05, 6.45, 34.5], [1.32, 7.81, 33.78], [0.85, 5.21, 33.19], [-1.32, 2.82, 33.2], [-1.12, 7.37, 33.2], [-3.29, 4.97, 33.18], [3.87, 5.09, 33.13], [1.32, 2.37, 33.05], [2.56, 6.54, 32.06], [0.07, 9.08, 32.03], [0.17, 3.64, 31.69], [-2.6, 6.54, 31.67], [1.32, 7.78, 30.67], [-1.23, 5.08, 30.4], [2.0, 4.81, 30.76], [-1.12, 2.01, 30.57], [-1.34, 8.16, 30.6], [-4.33, 5.28, 30.58], [1.31, 2.39, 29.92], [-2.35, 3.41, 29.35], [-0.11, 6.74, 29.3], [0.18, 1.0, 29.13], [2.46, 3.82, 29.17], [3.84, 5.13, 28.59], [-1.55, 8.02, 28.06], [-3.83, 5.49, 27.9], [1.25, 4.91, 28.19], [-0.93, 2.19, 27.96], [1.29, 7.84, 27.85], [-0.08, 9.34, 26.99], [2.64, 6.34, 26.97], [3.28, 4.6, 25.89]], "relaxed_positions_A": [[-0.12, 10.13, 7.62], [-2.66, 6.17, 7.62], [3.16, 4.48, 7.44], [0.62, 0.95, 7.44], [2.54, 3.6, 8.94], [0.0, 7.27, 8.94], [0.66, 3.59, 8.97], [-1.88, 7.28, 8.97], [-0.0, 9.96, 10.57], [-2.55, 6.34, 10.57], [3.12, 4.48, 10.54], [0.58, 0.95, 10.55], [2.54, 3.62, 12.12], [-0.0, 7.25, 12.12], [0.65, 3.58, 12.12], [-1.89, 7.29, 12.12], [-0.0, 9.95, 13.69], [-2.55, 6.35, 13.69], [3.12, 4.49, 13.69], [0.58, 0.94, 13.69], [2.54, 3.62, 15.26], [-0.0, 7.25, 15.26], [0.66, 3.58, 15.26], [-1.89, 7.29, 15.26], [-0.0, 9.95, 16.83], [-2.55, 6.35, 16.83], [3.12, 4.49, 16.83], [0.58, 0.94, 16.83], [2.54, 3.62, 18.4], [-0.0, 7.25, 18.4], [0.66, 3.58, 18.4], [-1.89, 7.29, 18.4], [-0.0, 9.95, 19.98], [-2.54, 6.35, 19.97], [3.13, 4.49, 19.96], [0.58, 0.94, 19.97], [2.55, 3.62, 21.54], [0.0, 7.26, 21.5], [0.65, 3.59, 21.53], [-1.89, 7.28, 21.54], [-0.03, 9.98, 23.17], [-2.54, 6.38, 23.17], [3.13, 4.49, 23.09], [0.58, 0.94, 23.14], [2.51, 3.6, 24.71], [-0.13, 7.41, 24.38], [0.67, 3.63, 24.67], [-1.87, 7.32, 24.66], [-0.12, 4.7, 7.62], [2.42, 6.17, 7.62], [-1.93, 4.48, 7.44], [0.62, 6.38, 7.44], [-2.54, 3.6, 8.94], [0.0, 1.84, 8.94], [0.66, 9.02, 8.97], [3.2, 7.28, 8.97], [-0.0, 4.53, 10.57], [2.54, 6.34, 10.57], [-1.97, 4.48, 10.54], [0.58, 6.39, 10.55], [-2.55, 3.62, 12.12], [-0.0, 1.82, 12.12], [0.65, 9.02, 12.12], [3.19, 7.29, 12.12], [-0.0, 4.52, 13.69], [2.54, 6.35, 13.69], [-1.96, 4.49, 13.69], [0.58, 6.38, 13.69], [-2.54, 3.62, 15.26], [-0.0, 1.82, 15.26], [0.66, 9.02, 15.26], [3.2, 7.29, 15.26], [-0.0, 4.52, 16.83], [2.54, 6.35, 16.83], [-1.96, 4.49, 16.83], [0.58, 6.38, 16.83], [-2.54, 3.62, 18.4], [-0.0, 1.82, 18.4], [0.66, 9.02, 18.4], [3.2, 7.29, 18.4], [0.0, 4.52, 19.97], [2.55, 6.35, 19.98], [-1.96, 4.5, 19.96], [0.59, 6.38, 19.96], [-2.54, 3.63, 21.52], [0.01, 1.82, 21.53], [0.65, 9.03, 21.57], [3.2, 7.29, 21.57], [0.03, 4.53, 23.15], [2.58, 6.32, 23.17], [-1.95, 4.52, 23.09], [0.62, 6.38, 23.08], [-2.59, 3.48, 24.45], [-0.06, 2.04, 24.5], [0.72, 8.99, 24.75], [3.23, 7.29, 24.77], [-1.24, 5.13, 48.73], [-2.39, 6.26, 47.44], [-0.08, 4.0, 47.44], [1.31, 2.41, 46.71], [-0.92, 7.64, 46.46], [-3.8, 4.86, 46.36], [1.33, 5.4, 46.36], [-1.55, 2.63, 46.47], [-1.24, 5.13, 45.84], [-0.11, 1.35, 45.18], [2.72, 3.47, 45.18], [-2.63, 3.8, 45.27], [0.16, 6.46, 45.27], [1.31, 7.85, 44.5], [0.66, 5.38, 43.75], [-1.34, 2.76, 43.89], [-1.14, 7.5, 43.89], [-3.14, 4.88, 43.75], [3.85, 5.13, 44.08], [1.31, 2.41, 43.83], [2.47, 6.57, 42.77], [0.14, 9.12, 42.77], [0.07, 3.68, 42.42], [-2.54, 6.58, 42.42], [1.3, 7.85, 41.41], [-1.24, 5.13, 41.33], [1.77, 5.0, 41.28], [-1.14, 1.97, 41.26], [-1.34, 8.3, 41.26], [-4.25, 5.25, 41.28], [1.31, 2.41, 40.68], [-2.52, 3.77, 39.96], [0.03, 6.49, 39.96], [0.03, 1.06, 39.96], [2.58, 3.77, 39.96], [3.85, 5.13, 39.25], [-1.71, 7.97, 38.65], [-3.88, 5.57, 38.67], [1.4, 4.69, 38.66], [-0.77, 2.29, 38.64], [1.3, 7.85, 38.59], [-1.24, 5.13, 38.52], [-0.06, 9.3, 37.51], [2.67, 6.39, 37.51], [-2.42, 6.39, 37.12], [-0.06, 3.87, 37.12], [3.85, 5.13, 36.11], [1.3, 2.41, 36.04], [-0.77, 7.72, 35.98], [-3.69, 4.69, 35.96], [1.2, 5.58, 35.97], [-1.71, 2.54, 35.98], [-1.24, 5.13, 35.38], [0.03, 1.06, 34.67], [2.58, 3.77, 34.67], [-2.51, 3.77, 34.67], [0.03, 6.49, 34.67], [1.31, 7.85, 33.95], [0.83, 5.25, 33.35], [-1.34, 2.85, 33.37], [-1.14, 7.41, 33.37], [-3.31, 5.0, 33.35], [3.85, 5.13, 33.3], [1.3, 2.41, 33.22], [2.53, 6.58, 32.22], [0.07, 9.11, 32.2], [0.15, 3.69, 31.82], [-2.63, 6.58, 31.81], [1.3, 7.84, 30.76], [-1.25, 5.11, 30.55], [1.96, 4.87, 30.85], [-1.14, 2.03, 30.67], [-1.36, 8.22, 30.72], [-4.38, 5.33, 30.74], [1.29, 2.42, 30.04], [-2.38, 3.48, 29.42], [-0.11, 6.75, 29.41], [0.14, 1.03, 29.27], [2.47, 3.83, 29.3], [3.83, 5.16, 28.67], [-1.55, 8.05, 28.17], [-3.8, 5.47, 28.1], [1.25, 4.88, 28.28], [-0.93, 2.21, 28.06], [1.27, 7.84, 27.92], [-0.06, 9.37, 27.07], [2.63, 6.33, 27.04], [3.28, 4.59, 25.92]], "largest_force_eV_per_A": 0.012}, "notes_on_the_results": {"warnings": ["Gd₃NbO₇'s bare levels, and so the dipole, are those of its partly filled plane, and may be far from a real surface's. So may the line-up, where the crystals hardly bond."]}, "run_times": ["structure search with the learned potential PET-MAD and D3 (184 atoms): 357 s on 16 vCPUs (Intel Xeon).", "r²SCAN+rVV10 potentials and edges of a bulk crystal in our DFT code (8 atoms): 5 s on 16 vCPUs (AMD EPYC).", "HSE06 band edges of a bulk crystal in our DFT code (8 atoms): 7 s on 16 vCPUs (AMD EPYC).", "r²SCAN+rVV10 potentials and edges of a bulk crystal in our DFT code (22 atoms): 8 s on 16 vCPUs (AMD EPYC).", "HSE06 band edges of a bulk crystal in our DFT code (22 atoms): 48 s on 60 vCPUs (AMD EPYC).", "r²SCAN+rVV10 relaxation of a slab in our DFT code, 3 runs (88 to 184 atoms): 301 to 3,011 s each on 16 vCPUs (Intel Xeon).", "r²SCAN+rVV10 single point of a slab in our DFT code, 3 runs (88 to 184 atoms): 228 to 1,827 s each on 16 vCPUs (Intel Xeon).", "r²SCAN+rVV10 relaxation of a slab in our DFT code, 2 runs (96 atoms): 28 to 46 s each on 16 vCPUs (AMD EPYC, Intel Xeon).", "r²SCAN+rVV10 single point of a slab in our DFT code, 2 runs (96 atoms): 70 to 81 s each on 16 vCPUs (Intel Xeon)."]}